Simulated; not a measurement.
{"film": "amorphous In–Ga–Zn oxide (In:Ga:Zn = 1:4:1)", "defect": "an added N₂ molecule", "series": "N₂ molecules in amorphous In–Ga–Zn oxide (In:Ga:Zn = 1:4:1), from site to site", "method": "Plane-wave PAW DFT in our DFT code, at the one k-point (¼, ¼, ¼) and at the film's own fixed lattice. r²SCAN found the structures, with the middle of a smooth cutoff at 330 eV in the searches and then at 540 eV. HSE06, DD-PBE0 and HISS are single points at those structures, at 510 eV. DD-PBE0 has 1/ε∞ = 0.294 of exact exchange, by the film's calculated ε∞, and HISS is a double range-separated hybrid. An even number of electrons was relaxed without spin, and then tested for a lower magnetic state in r²SCAN, but not in the hybrids. \"HSE06, relaxed\" is no single point, but has each structure converged again in HSE06. At each charge DFT relaxed starting structures about the site. Where a first round of those gave a form of the wanted sort, with an even number of electrons, a learned potential proposed more. The lowest form of that sort was taken, which needn't be the lowest in the cell. Where hops were searched, it then settled, step by step, into any lower minimum that it reaches with its charge kept, either over less than 0.2 eV or, if that minimum is no hop away, by a way no higher than its lowest hop. The film wasn't annealed about it. Only whole, neutral N₂ was searched. The first starts lay within about 3.5 Å of the chosen O, and were followed wherever they relaxed to. No dispersion correction was added, which would lower a molecule's energy in the film. Its turning and rattling are treated as harmonic vibrations, which is crude in a wide void. A hop moves the defect by over 1.5 Å, or changes which anions are bonded to each other. It keeps its charge all the way, and in r²SCAN has a barrier back of at least 0.15 eV. Ways on which the charge leaves for a band weren't aimed at, and don't count. A hop may only cross the void that it's in, and leaving that can take several times as much, so the lowest doesn't show how mobile it is. It starts beside its cell's widest void, so the barriers to leaving that are probably higher than those between narrower places. A hop's barrier is r²SCAN's highest saddle over the start, with no zero-point energy or correction for images. Where it has several, those within 0.1 eV of that one were tested too, and some lower ones, as where its prefactor is large. Its rate adds the waiting time over any of them that lengthens the wait by a quarter or more in some method. An untested one may still be the slowest. A rate is along that one way, and counts no time in any minimum but the start. A hop's end may fall further. A single hop may be undone, so these aren't the activation energies of diffusion. Climbing-image nudged elastic bands (NEBs) ran towards the likeliest neighbouring minima. A saddle was sought at each hump, and any that converged was relaxed down both sides, until saddles, or NEBs with no hump, joined the two ends, or a few rounds had run. The lowest hops found are given, with each sort of end in turn. Rates are from harmonic transition-state theory with quantum modes and no thermal expansion, times Skodje and Truhlar's tunnelling factor for a parabolic barrier. A prefactor is one saddle's rate divided by exp(−barrier/kT), so it includes the zero-point energy, which the barrier leaves out. Every method's rate has r²SCAN's prefactor, in which any other mode within 15 cm⁻¹ of zero counts as 15. The modes are the whole cell's, at the lower cutoff. Structures and charges are r²SCAN's. A way that was still unjoined after a few rounds of NEBs was dropped, unless those put it under every joined hop, in which case more were run. In, Ga and Zn count as bonded to O, F or N within 2.65, 2.35 and 2.5 Å, and to Cl within 0.35 more. Two anions are bonded within 2.1 Å, or 2.3 with Cl. A metal's count of O leaves out an added O₂. Its bond to O is broken or made if it passes that length by 0.15 Å on both sides.", "film's_making": "The film is modelled by 8 cubic, periodic and stoichiometric cells of 174 atoms, with no surface and no hydrogen of their own. A learned potential cooled each from a melt, at 10 K/ps from 1,900 to 700 K, at no pressure. r²SCAN relaxed the cells to zero pressure, though a cube keeps a shear stress of about 1 GPa, and aged them: it put a vacancy (neutral, and +2) or a proton at each O, or a hydride beside each metal atom, relaxed, undid that and relaxed again, and kept any form that was over 0.04 eV lower with no O–O or metal–metal bond. A wider search can still find lower ones. A sputtered or ALD film isn't made so, and its structure may differ.", "known_errors": "At 14 sites of seven such defects in two compositions, r²SCAN's search was repeated with about twice the starts and paths. Two, of F and Cl in an O's place, found lower starts and hadn't ended. Of the others' 14 lowest barriers, eight stayed within 0.05 eV, and six fell, by 3 to 23%, so a lower hop is often missed. Converged again in cells four times as large, in r²SCAN at the lower cutoff, 13 barriers moved by 0.06 eV (root mean square; 4% of their mean), and one of them by about 20%. Another, which moves 26 atoms, didn't converge there. At the same structures, 94 r²SCAN barriers, none of them O₂'s, differed in VASP by 0.05 eV (root mean square; 4% of their mean), and the oxide ion's by 9%. Against the RPA at the same structures, 131 barriers of F, Cl, N₂ and the oxide ion differed by 8% in r²SCAN, 4% in HSE06, 5% in DD-PBE0 and 14% in HISS (root mean squares, over their mean of 1.3 eV). These defects' prefactors weren't tested, and nor was the harmonic approximation.", "lab_check": "We know of no measured barrier or rate that is surely this defect's, so these values are unchecked.", "cell": {"atoms": "In12 Ga48 Zn12 O102", "side_Å": 12.87, "film's_density_g/cm³": 5.53}, "site": "cell 4, site 124, an O that was chosen beside its cell's widest void", "charges": [{"charge": "0", "start": {"it_is": "an N₂ molecule", "bonds": ["N–N at 1.094 Å"], "its_anions": [{"atom": "N", "its_metals_(and_how_many_O_each_has)": "none", "Bader_charge_e": 0.0}, {"atom": "N", "its_metals_(and_how_many_O_each_has)": "none", "Bader_charge_e": -0.07}]}, "search": "12 relaxations at neighbouring places, 16 NEBs and 9 saddles, some of which may be the same", "hops": [{"hop": "from an N₂ molecule to N₂O", "its_move_Å": 2.81, "saddles_on_the_way": 1, "film's_change": {"furthest_move": "N by 3.76 Å", "move_over_0.5_Å": "2 N, 4 O, 2 Zn and 1 In", "bonds_broken": "1 In–O, 2 Ga–O and 1 Zn–O", "bonds_made": "1 In–O and 2 Zn–O"}, "saddle": {"its_unstable_mode_moves_most": "N", "bonds": ["O–N at 1.355 Å", "N–N at 1.210 Å"], "its_anions": [{"atom": "O", "its_metals_(and_how_many_O_each_has)": "Zn at 1.91 Å (4 O)", "Bader_charge_e": -0.76}, {"atom": "N", "its_metals_(and_how_many_O_each_has)": "In at 2.24 Å (5 O)", "Bader_charge_e": -0.02}, {"atom": "N", "its_metals_(and_how_many_O_each_has)": "In at 2.19 Å (5 O)", "Bader_charge_e": -0.49}], "atoms_within_3.5_Å_of_the_moving_N_xyz": "N 0.00 0.00 0.00; N 0.35 1.12 -0.30; In -2.17 -0.21 -0.19; O -0.60 1.97 -0.76; Ga 1.38 -2.01 -0.35; O 1.98 -0.67 -1.50; O -0.02 -2.53 0.71; O -1.82 -0.78 1.85; In 2.53 1.36 -0.77; Ga -0.41 -1.86 2.42; O -2.36 -2.12 -1.22", "imaginary_wavenumber_cm⁻¹": 76}, "end": {"it_is": "N₂O", "bonds": ["O–N at 1.354 Å", "N–N at 1.221 Å"], "its_anions": [{"atom": "O", "its_metals_(and_how_many_O_each_has)": "Zn at 1.90 Å (4 O), In at 2.51 Å (6 O)", "Bader_charge_e": -0.77}, {"atom": "N", "its_metals_(and_how_many_O_each_has)": "In at 2.31 Å (5 O)", "Bader_charge_e": 0.0}, {"atom": "N", "its_metals_(and_how_many_O_each_has)": "Ga at 2.16 Å (4 O), In at 2.21 Å (6 O)", "Bader_charge_e": -0.52}]}, "end_over_the_start_eV": {"r²SCAN": 2.83, "HSE06": 2.67, "DD-PBE0": 2.65, "HISS": 2.67, "HSE06, relaxed": 2.66}, "barrier_eV": {"r²SCAN": 3.03, "HSE06": 2.86, "DD-PBE0": 2.85, "HISS": 2.88, "HSE06, relaxed": 2.85}, "barrier's_range_across_methods": {"eV": 0.18, "percent_of_their_mean": 6}, "zero-point_change_eV": 0.07, "rates": {"100 °C": {"prefactor_THz": 0.32, "log10_of_the_rate_per_second": {"r²SCAN": -29.4, "HSE06": -27.1, "DD-PBE0": -27.0, "HISS": -27.4, "HSE06, relaxed": -27.0}, "range_in_decades": 2.5}, "250 °C": {"prefactor_THz": 0.39, "log10_of_the_rate_per_second": {"r²SCAN": -17.6, "HSE06": -15.9, "DD-PBE0": -15.9, "HISS": -16.2, "HSE06, relaxed": -15.9}, "range_in_decades": 1.8}, "400 °C": {"prefactor_THz": 0.41, "log10_of_the_rate_per_second": {"r²SCAN": -11.1, "HSE06": -9.8, "DD-PBE0": -9.7, "HISS": -10.0, "HSE06, relaxed": -9.7}, "range_in_decades": 1.4}}}], "barriers_of_the_other_hops_that_were_found,_in_r²SCAN_at_the_lower_cutoff_eV": [3.77]}], "note_on_the_runs": "A run of rough relaxations has up to four, with the time of all and the steps of the longest.", "run_times": ["rough r²SCAN relaxations of a search, in our DFT code, 3 runs (176 atoms): 559 to 745 s each on 4 vCPUs (AMD EPYC, AMD EPYC 9755).", "rough r²SCAN bands, with their saddles and descents, in our DFT code, 16 runs (176 atoms): 211 to 7,303 s each on 4 vCPUs (AMD EPYC, AMD EPYC 9755, Intel Xeon).", "r²SCAN saddle search and single point, in our DFT code (176 atoms): 325 s on 8 vCPUs (AMD EPYC 9755).", "single points in HSE06, DD-PBE0, HISS, with the search for lower states, in our DFT code, 2 runs (176 atoms): 40 to 54 s each on one H100.", "HSE06 saddle search and single point, in our DFT code (176 atoms): 39 s on one H100.", "r²SCAN relaxation and single point, in our DFT code (176 atoms): 336 s on 8 vCPUs (Intel Xeon).", "HSE06 relaxation and single point, in our DFT code (176 atoms): 26 s on one H100.", "the whole cell's rough r²SCAN force constants, by finite differences, in our DFT code, 2 runs (176 atoms): 220 to 235 s each on one H100."]}